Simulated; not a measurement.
{"formula": "Sr3PdIrO6", "space_group": "C2/c", "property": "a calculation that gave no result", "of": {"calculation": "magnetocrystalline anisotropy", "settings": {"functional": "r2SCAN", "self-consistent": false}}, "method": {"name": "magnetocrystalline anisotropy, for the crystal as relaxed in r²SCAN", "program": "dft"}, "notes": ["The remaining notes are on the crystal's structure and ground state.", "The ground state's two gaps alone don't show whether spin–orbit coupling has inverted the bands.", "The magnetic orders were compared without spin–orbit coupling, which is strong on Ir, and can change which is lowest.", "r²SCAN can choose the wrong magnetic order, or give one to a crystal that really has none."], "caution": "The crystal's structure or ground state is in some doubt; see the notes after the results.", "structure": {"cell": {"a": 9.442, "b": 9.793, "c": 6.757, "beta": 90.35}, "sites": [["Sr", "4e", 0, 0.5978, 0.25], ["Sr", "8f", 0.1843, 0.0763, 0.6249], ["Pd", "4e", 0, 0.1804, 0.25], ["Ir", "4c", 0.25, 0.25, 0], ["O", "8f", 0.0564, 0.1652, 0.9584], ["O", "8f", 0.153, 0.4269, 0.0658], ["O", "8f", 0.2163, 0.1801, 0.2812]], "relaxed_in": "r²SCAN", "starting_structure": "a guess, made by putting other elements into another crystal's structure, and relaxing or resizing it with learned potentials"}, "ground_state": {"method": "r²SCAN", "program": "dft", "energy_above_hull_meV_per_atom": 7, "magnetic_order": "antiferromagnetic"}, "notes_on_the_results": {"notes": ["The anisotropy is not settled, since second variation couldn't be solved, and self-consistent runs alone aren't made for an order of so low a symmetry. The finest k-mesh has 54 points, with a smearing of 0.05 eV.", "The remaining notes are on the crystal's structure and ground state.", "Without a U, the gap in r²SCAN of a compound with moments on an open d shell can be several times too narrow."]}, "run_times": {"this_calculation": ["r²SCAN single point with force-theorem magnetic anisotropy, stopped by an error (22 atoms, 54 k-points, spin-polarised): 64 s on 16 vCPUs (AMD EPYC).", "r²SCAN single point (22 atoms, 54 k-points, spin-polarised): 38 s on 16 vCPUs (AMD EPYC).", "pymatgen, Ewald sums of magnetic dipoles: 1 s on 4 vCPUs (AMD EPYC).", "Together these used 27 vCPU-minutes."]}}